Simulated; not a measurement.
{"formula": "Sc10B2Cl15", "space_group": "P-1", "property": "plasma frequency and Fermi velocity", "method": {"name": "r²SCAN", "program": "The DFT code and BoltzTraP2 26.3.1", "known_error": "In our tests on 28 metals, its plasma frequencies missed the measured ones by 13% in the median and were mostly too high, most of all in the magnets Fe and FeSn, at 1.7 and 2.6 times the measured."}, "notes": ["BoltzTraP2 interpolated the bands from 1458 irreducible k-points. The sums over the Fermi surface are at 300 K, without spin–orbit coupling. The plasma frequency is Drude's, unscreened. All electrons are taken to have one mean free path λ, which isn't calculated. Correlations that make electrons heavier are left out."], "values": {"plasma_frequency_eV": 1.11, "rms_fermi_velocity_1e5_m_per_s": 1.63, "resistivity_times_mean_free_path_1e-16_ohm_m2": 69.6, "lowest_plasma_frequency_eV": 0.62, "highest_plasma_frequency_eV": 1.45, "resistivity_times_mean_free_path_along_best_axis_1e-16_ohm_m2": 43.6, "resistivity_times_mean_free_path_along_worst_axis_1e-16_ohm_m2": 171}, "structure": {"cell": {"a": 8.115, "b": 8.894, "c": 9.59, "alpha": 90.85, "beta": 114.64, "gamma": 111.08}, "sites": [["Sc", "2i", 0.1962, 0.5885, 0.7218], ["Sc", "2i", 0.2717, 0.9233, 0.9501], ["Sc", "2i", 0.3221, 0.2542, 0.1797], ["Sc", "2i", 0.4127, 0.9576, 0.6704], ["Sc", "2i", 0.474, 0.2961, 0.901], ["B", "2i", 0.4681, 0.8207, 0.8783], ["Cl", "1a", 0, 0, 0], ["Cl", "2i", 0.0562, 0.3426, 0.2264], ["Cl", "2i", 0.1136, 0.6984, 0.4714], ["Cl", "2i", 0.1699, 0.0579, 0.7031], ["Cl", "2i", 0.2376, 0.4124, 0.9443], ["Cl", "2i", 0.2949, 0.7655, 0.1813], ["Cl", "2i", 0.3607, 0.1154, 0.4152], ["Cl", "2i", 0.4097, 0.4659, 0.6611]], "relaxed_in": "r²SCAN", "starting_structure": "a guess, made by putting other elements into another crystal's structure, and relaxing or resizing it with learned potentials"}, "ground_state": {"method": "r²SCAN", "program": "dft", "energy_above_hull_meV_per_atom": 0, "magnetic_order": "none"}, "notes_on_the_results": {"notes": ["The plasma frequency is 1.45 eV at 10° from [1−10], 1.09 at 16° from [110] and 0.62 at 17° from the normal to the ab plane, with a root mean square of 1.11. On their own k-mesh, these sums have 0.38 states per eV and atom at the Fermi level.", "The resistivity times λ is 43.6 × 10⁻¹⁶ Ω m² at 7° from [1−10], 69.6 at 12° from [110] and 171 at 13° from the normal to the ab plane, with a harmonic mean of 69.6."]}, "run_times": {"this_property": ["r²SCAN single point with band energies, 7 runs (27 atoms, 80 k-points): from 54 s (bands at 74 k-points) to 3.5 min (bands at 1,458 k-points) on 16 vCPUs (Intel Xeon), summing to 12 min.", "BoltzTraP2, band interpolation and Boltzmann transport, 4 runs (27 atoms): from 2 s (5 bands, 197 irreducible k-points) to 6 s (6 bands, 1,458 irreducible k-points) on 4 vCPUs (AMD EPYC), summing to 14 s.", "Together these used 3.3 vCPU-hours."]}}